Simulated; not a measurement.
{"material": "C2/m TaTe₂(20-1) on F-43m BP(111)B", "family": "metals on semiconductors and insulators", "design": {"substrate": "BP", "film": "TaTe2", "fit": 1}, "method": "One abrupt interface between two stoichiometric slabs in vacuum, at 0 K, with the film strained to the substrate. Indices are on the axes of each space group's standard setting. Each crystal was relaxed beforehand in r²SCAN+rVV10 in VASP. The learned potential PET-MAD ranked its faces and endings, and with D3 chose the arrangement, and but for magnetic metals and some other magnets set the film's thinning and inner displacements and each slab's far face, which DFT holds as they are. r²SCAN+rVV10 in our DFT code (PAW, 480 eV, dipole correction) relaxed up to 6 Å on each side of the interface, and the same atoms of each slab alone, for up to three pairs of endings. The values are those of the pair with the highest work of separation less the cost of its two cuts, which is the potential's less what the bare slabs gain in DFT. Band edges are those of the unstrained bulk crystals in HSE06, plus any spin–orbit shift from r²SCAN in VASP, lined up by the atoms' potentials in each slab's middle, and followed to the interface along any field there.", "check_against_measurements": {"summary": "The barriers were compared with published measurements on 249 pairs, whatever face was measured and with a pair's two barriers related by its measured gap, and were 0.45 eV off for electrons and 0.53 for holes (root mean square), with the largest misses on wide gaps. Their differences between two substrates under one metal beat predicting none, though for electrons only narrowly without the gaps of over 5 eV, but those between two metals on one substrate didn't: they were 0.44 eV off against 0.38, though 70% of those measured at 0.2 eV or more had the right sign. The works were compared with those of 62 pairs, mostly from liquid drops on ceramics or glass and then raised by 28% (the median by which the solid metals' calculated surface energies exceed their liquids' measured surface tensions), and were 0.76 J/m² too high on average, most of all on nitrides, SiC and diamond, and their differences were worse than predicting none (1.04 against 0.54 J/m²). The dipole is unchecked. Where two metals' barriers were calculated to differ by 0.65 eV or more, the measured difference was typically a third of that, so a ranking of metals is the calculation's, and may not hold in real contacts. The 25 electron barriers that were calculated at 0.6 eV or less, with 1.5 eV or more for holes, were 0.5 eV too low on average. About a fifth of the library was added after this comparison: most of its magnets, ordered alloys and semimetals, every crystal of over 24 atoms, and those with Pr, Nd or a noble gas. Eleven electron barriers with those metals, seven of them Cr's, were then 0.77 eV off, or 0.43 without Cr on BN, which was 2.2 eV too low. Three more were stopped unfinished.", "properties": {"electron barrier": {"bar": "missed, with an error in a change of substrate of 0.63 eV, against a bar of 0.40 and 1.31 for predicting no change", "least_change_taken_as_resolved": "0.65 eV"}, "hole barrier": {"bar": "missed, with an error in a change of substrate of 0.80 eV, against a bar of 0.40 and 1.71 for predicting no change", "least_change_taken_as_resolved": "0.8 eV"}}, "failed": {"a barrier's change between two metals on one substrate": "an error of 0.44 eV, against a bar of 0.40 and 0.38 for predicting no change", "work of separation": "an error in a change of 1.04 J/m², against a bar of 0.45 and 0.54 for predicting no change"}}, "known_limit": "Against measurements of liquid metals on crystals with a gap, this method's works of separation did worse than predicting no change. They are those of ideal, clean faces, and can be many times the measured ones, above all on diamond, SiC and nitrides. Our DFT code often warns that a k-mesh, which is shifted off Γ, lacks the crystal's symmetry. For 107 bulk crystals with that warning, the HSE06 gaps were within 0.1 eV of VASP's. Its effect on the slabs is untested.", "warnings": ["Nothing tests how far the two crystals would react in time, or whether this interface could be grown. Other faces, endings or oxygen contents can give very different values."], "caution": "Some of these results are doubtful; see the notes after them.", "substrate": {"formula": "BP", "space_group": "F-43m", "lattice_lengths_A": [4.527, 4.527, 4.527], "face": "(111)B", "cells_in_the_ending": 4, "outer_planes_before_relaxing": "P₃, B₄ at 0.7 Å, P₄ at 2.6 Å", "on_the_relaxed_bare_face": "each element's outermost atom lies at a depth of 0.0 Å for P and 0.8 Å for B", "hse06_gap_eV": 1.95, "r2scan_rvv10_gap_without_spin_orbit_coupling_eV": 1.38, "spin_orbit_coupling_included": false, "bare_ionisation_energy_eV": 6.44, "bare_electron_affinity_eV": 4.49}, "film": {"formula": "TaTe2", "space_group": "C2/m", "lattice_lengths_A": [14.91, 3.671, 9.456], "face": "(20-1)", "cells_in_the_ending": 1, "outer_planes_before_relaxing": "Te₂, Te at 0.6 Å, Ta₃ at 2.0 Å", "on_the_relaxed_bare_face": "each element's outermost atom lies at a depth of 0.0 Å for Te and 1.9 Å for Ta", "note": "The lattice lengths are the unstrained crystal's, and the bare levels the strained film's.", "bare_work_function_eV": 4.97}, "fit": "3 cells of TaTe₂(20-1) on 12 of BP(111)B, with [132] along [1-21], in 106.5 Å² and 270 atoms; the film is strained by +0.7% and −0.8% in the plane and −0.1% along its normal", "values": {"electron_barrier_eV": 1.39, "hole_barrier_eV": 0.56, "work_of_separation_J_per_m2": 0.56, "shortest_distance_across_A": 3.26, "interface_dipole_eV": -0.92}, "standard_errors": {}, "definitions": {"electron_barrier_eV": "The substrate's conduction edge less the Fermi level.", "hole_barrier_eV": "The Fermi level less the substrate's valence edge.", "work_of_separation_J_per_m2": "The energy to part the interface into two relaxed slabs, with the film still strained.", "shortest_distance_across_A": "The shortest distance between an atom of the substrate and one of the film.", "interface_dipole_eV": "How far joining raises the film's levels against the substrate's, from where a common vacuum level puts them."}, "search": ["the learned potential PET-MAD, with D3's dispersion, relaxed 32 placings of 2 pairs of endings, and has a work of separation of 0.47 J/m² for this one", "BP(111)B is made neutral by a partly filled outer plane, and ends, before relaxing and in 4 cells of its face, in P₃, B₄ at 0.7 Å, P₄ at 2.6 Å", "TaTe₂ ends, before relaxing and in one cell of its face, in Te₂, Te at 0.6 Å, Ta₃ at 2.0 Å"], "other_endings": ["in the same DFT with BP ending in B, P₄ at 2.0 Å, B₄ at 2.6 Å, which ranks 0.22 J/m² behind: electron barrier 1.18 eV, hole barrier 0.77 eV, dipole +0.02 eV and work of separation 0.38 J/m², with a bare ionisation energy of 5.72 eV for BP and Te–B nearest across (its joined cell's furthest atom, of Te, moved 0.54 Å; less sure, for a field in a slab, states deep in a bare slab's gap and a rearranged bare slab)"], "bonding": "shortest distance across 3.26 Å (Te–P, the film's atom first); contacts within 1.17 times their covalent radii and 0.7 Å of both atoms' shortest: none", "structure": {"cell_A": [[0.0, 11.089, 0.0], [-9.603, -5.544, 0.0], [0.0, 0.0, 50.4]], "symbols": "P B B B B P P P P B B B B P P P P B B B B P P P P B B B B P P P P B B B B P P P P B B B B P P P P B B B B P P P P B B B B P P P P B B B B P P P P B B B B P P P P B B B B P P P P B B B B P P P P B B B B P P P P B B B B P P P P B B B B P P P P B B B B P P P P B B B B P P P P B B B B P P P P B B B B P P P P B B B B P P P P B B B B P P P P B B B B P P P P B B B B P P P P B B B B P P P P B B B B P P P P B B B B P P P P B B B B P P P Te Te Te Ta Ta Ta Te Te Te Te Te Te Ta Ta Ta Te Te Te Te Te Te Ta Ta Ta Te Te Te Te Te Te Ta Ta Ta Te Te Te Te Te Te Ta Ta Ta Te Te Te Te Te Te Ta Ta Ta Te Te Te", "substrate_atoms": 216, "positions_from_the_learned_potential_A": [[-4.8, 4.63, 6.99], [-6.23, 3.81, 8.36], [-4.79, 0.94, 8.64], [-3.36, 3.8, 8.36], [-1.59, 0.74, 8.36], [-3.18, 1.86, 8.84], [-4.79, 4.62, 9.36], [-6.41, 1.87, 8.85], [-8.0, 4.62, 8.84], [-4.81, 4.62, 11.22], [-3.2, 1.87, 10.95], [-8.0, 4.61, 10.93], [-6.41, 1.84, 10.95], [-8.0, 2.77, 11.61], [-6.38, -0.0, 11.65], [-4.81, 2.76, 11.66], [-3.23, 0.03, 11.65], [-6.4, -0.0, 13.61], [-1.6, 2.77, 13.61], [-3.2, 0.0, 13.61], [-4.8, 2.77, 13.61], [-6.4, 3.7, 14.26], [-4.8, 0.92, 14.26], [-3.2, 3.7, 14.26], [-1.6, 0.92, 14.26], [-4.8, 0.92, 16.22], [-6.4, 3.7, 16.22], [-1.6, 0.92, 16.22], [-3.2, 3.7, 16.22], [-4.8, 4.62, 16.88], [-3.2, 1.85, 16.88], [-8.0, 4.62, 16.88], [-6.4, 1.85, 16.88], [-3.2, 1.85, 18.84], [-4.8, 4.62, 18.84], [-6.4, 1.85, 18.84], [-8.0, 4.62, 18.84], [-6.4, -0.0, 19.49], [-1.6, 2.77, 19.49], [-3.2, 0.0, 19.49], [-4.8, 2.77, 19.49], [-8.0, 2.77, 21.45], [-6.4, -0.0, 21.45], [-4.8, 2.77, 21.45], [-3.2, 0.0, 21.45], [-4.8, 0.92, 22.1], [-6.4, 3.7, 22.1], [-1.6, 0.92, 22.1], [-3.2, 3.7, 22.1], [-6.4, 3.7, 24.06], [-4.8, 0.92, 24.06], [-3.2, 3.7, 24.06], [-1.6, 0.92, 24.06], [-3.2, 1.85, 24.72], [-4.8, 4.62, 24.72], [-6.4, 1.85, 24.72], [-8.0, 4.62, 24.72], [-4.8, 4.61, 26.71], [-3.2, 1.85, 26.6], [-8.01, 4.62, 26.71], [-6.41, 1.84, 26.72], [-8.04, 2.76, 27.34], [-6.41, -0.0, 27.38], [-4.78, 2.75, 27.34], [-3.2, 0.03, 27.34], [-6.41, 0.0, 29.34], [-8.6, 2.43, 29.19], [-3.21, 0.68, 29.19], [-4.22, 2.41, 29.19], [-4.84, 0.88, 30.18], [-3.21, 3.74, 30.14], [-1.55, 0.91, 30.14], [-8.0, -0.91, 6.99], [-9.44, -1.73, 8.36], [-8.0, -4.6, 8.64], [-6.56, -1.75, 8.36], [-4.79, 6.28, 8.36], [-6.38, -3.68, 8.84], [-7.99, -0.92, 9.36], [-0.01, 1.87, 8.85], [-1.6, 4.62, 8.84], [-8.01, -0.92, 11.22], [-6.4, -3.68, 10.95], [-1.59, 4.61, 10.93], [-0.01, 1.84, 10.95], [-1.6, 2.77, 11.61], [-9.58, 5.54, 11.65], [-8.01, -2.79, 11.66], [-6.43, 5.57, 11.65], [0.0, 0.0, 13.61], [-4.8, -2.77, 13.61], [-6.4, 5.54, 13.61], [-8.0, -2.77, 13.61], [-9.6, -1.85, 14.26], [-8.0, 6.47, 14.26], [-6.4, -1.85, 14.26], [-4.8, 6.47, 14.26], [-8.0, -4.62, 16.22], [-0.0, 3.7, 16.22], [-4.8, 6.47, 16.22], [-6.4, -1.85, 16.22], [-8.0, -0.92, 16.88], [-6.4, 7.39, 16.88], [-1.6, 4.62, 16.88], [-9.6, -3.7, 16.88], [-6.4, 7.39, 18.84], [-8.0, -0.92, 18.84], [-0.0, 1.85, 18.84], [-1.6, 4.62, 18.84], [0.0, 0.0, 19.49], [-4.8, -2.77, 19.49], [-6.4, 5.54, 19.49], [-8.0, -2.77, 19.49], [-1.6, 2.77, 21.45], [-0.0, 0.0, 21.45], [-8.0, -2.77, 21.45], [-6.4, 5.54, 21.45], [-8.0, -4.62, 22.1], [-0.0, 3.7, 22.1], [-4.8, 6.47, 22.1], [-6.4, -1.85, 22.1], [0.0, 3.7, 24.06], [-8.0, -4.62, 24.06], [-6.4, -1.85, 24.06], [-4.8, 6.47, 24.06], [-6.4, 7.39, 24.72], [-8.0, -0.92, 24.72], [-0.0, 1.85, 24.72], [-1.6, 4.62, 24.72], [-8.0, -0.92, 26.71], [-6.4, 7.39, 26.59], [-1.6, 4.62, 26.71], [-0.0, 1.84, 26.71], [-1.63, 2.76, 27.33], [-0.0, 11.09, 27.35], [-7.98, -2.79, 27.33], [-6.4, 5.57, 27.33], [-0.01, 11.08, 29.29], [-2.19, 2.43, 29.18], [-6.41, 6.23, 29.16], [-7.42, -3.12, 29.18], [-8.05, 6.42, 30.12], [-6.42, -1.81, 30.16], [-4.75, 6.44, 30.1], [-1.6, -0.91, 6.99], [-3.03, -1.73, 8.36], [-1.59, 6.49, 8.64], [-0.16, 9.34, 8.36], [-7.99, 0.74, 8.36], [-9.58, 1.86, 8.84], [-1.59, 10.17, 9.36], [-3.21, 7.42, 8.85], [-4.8, -0.93, 8.84], [-1.61, -0.92, 11.22], [-9.6, 1.87, 10.95], [-4.8, -0.93, 10.93], [-3.21, 7.39, 10.95], [-4.8, -2.77, 11.61], [-3.17, 5.54, 11.65], [-1.61, 8.3, 11.66], [-0.03, 5.57, 11.65], [-3.2, 5.54, 13.61], [-8.0, 2.77, 13.61], [-0.0, 5.54, 13.61], [-1.6, 8.32, 13.61], [-3.2, 9.24, 14.26], [-1.6, 6.47, 14.26], [-9.6, 3.7, 14.26], [-8.0, 0.92, 14.26], [-1.6, 6.47, 16.22], [-3.2, -1.85, 16.22], [-8.0, 0.92, 16.22], [-0.0, 9.24, 16.22], [-1.6, 10.16, 16.88], [-9.6, 1.85, 16.88], [-4.8, -0.92, 16.88], [-3.2, 7.39, 16.88], [-9.6, 1.85, 18.84], [-1.6, 10.16, 18.84], [-3.2, 7.39, 18.84], [-4.8, -0.92, 18.84], [-3.2, 5.54, 19.49], [-8.0, 2.77, 19.49], [-0.0, 5.54, 19.49], [-1.6, 8.32, 19.49], [-4.8, 8.32, 21.45], [-3.2, 5.54, 21.45], [-1.6, 8.32, 21.45], [-0.0, 5.54, 21.45], [-1.6, 6.47, 22.1], [-3.2, -1.85, 22.1], [-8.0, 0.92, 22.1], [0.0, 9.24, 22.1], [-3.2, 9.24, 24.06], [-1.6, 6.47, 24.06], [0.0, 9.24, 24.06], [-8.0, 0.92, 24.06], [-9.6, 1.85, 24.72], [-1.6, 10.16, 24.72], [-3.2, 7.39, 24.72], [-4.8, -0.92, 24.72], [-1.6, 10.16, 26.71], [-0.0, 7.39, 26.6], [-4.81, -0.92, 26.71], [-3.21, 7.39, 26.71], [-4.84, -2.79, 27.33], [-3.2, 5.54, 27.35], [-1.58, 8.3, 27.34], [-9.6, 0.03, 27.34], [-3.2, 5.53, 29.29], [-5.41, -3.11, 29.17], [-9.6, 0.68, 29.19], [-1.02, 7.97, 29.18], [-1.65, 6.42, 30.14], [-0.02, 9.29, 30.14], [-7.96, 0.91, 30.18], [-7.39, 5.58, 43.41], [-7.33, -1.94, 43.36], [-0.98, 5.55, 42.9], [-5.46, 5.93, 41.5], [-8.45, -3.7, 41.43], [-8.22, -0.4, 41.37], [-9.5, 1.83, 40.0], [-6.36, -3.61, 39.52], [-9.48, -1.9, 39.46], [-1.09, 5.56, 36.64], [-7.33, 5.56, 36.66], [-7.32, -1.82, 36.3], [-8.86, -0.05, 34.66], [-8.12, 3.92, 34.66], [-8.14, -3.88, 34.67], [-0.0, 3.57, 32.93], [-9.54, 1.95, 33.01], [-6.29, 7.4, 32.69], [-0.99, 9.28, 43.41], [-0.93, 1.76, 43.36], [-4.18, 3.7, 42.9], [-8.66, 4.08, 41.5], [-2.05, -0.01, 41.43], [-1.82, 3.3, 41.37], [-3.1, 5.53, 40.0], [-9.57, -5.46, 39.52], [-3.08, 1.79, 39.46], [-4.19, 3.79, 36.67], [-0.84, 9.08, 36.42], [-1.02, 1.77, 36.08], [-2.28, 3.98, 34.71], [-2.28, 7.29, 34.69], [-2.02, -0.48, 34.61], [-3.07, 1.8, 33.07], [-3.2, 5.56, 32.77], [-9.48, 5.54, 32.88], [-4.19, 7.43, 43.41], [-4.13, -0.09, 43.36], [-7.38, 1.85, 42.9], [-2.26, 7.78, 41.5], [-5.25, -1.85, 41.43], [-5.02, 1.45, 41.37], [-6.3, 3.68, 40.0], [-3.16, -1.76, 39.52], [-6.28, -0.06, 39.46], [-7.39, 1.84, 36.35], [-4.19, 7.3, 36.64], [-4.25, 0.04, 36.11], [-5.27, 2.38, 34.65], [-5.32, 5.52, 34.67], [-5.04, -2.25, 34.62], [-6.32, 0.01, 33.32], [-6.31, 3.78, 32.59], [-3.13, 9.12, 32.61]], "relaxed_positions_A": [[-4.8, 4.63, 6.99], [-6.23, 3.81, 8.36], [-4.79, 0.94, 8.64], [-3.36, 3.8, 8.36], [-1.59, 0.74, 8.36], [-3.18, 1.86, 8.84], [-4.79, 4.62, 9.36], [-6.41, 1.87, 8.85], [-8.0, 4.62, 8.84], [-4.81, 4.62, 11.22], [-3.2, 1.87, 10.95], [-8.0, 4.61, 10.93], [-6.41, 1.84, 10.95], [-8.0, 2.77, 11.61], [-6.38, -0.0, 11.65], [-4.81, 2.76, 11.66], [-3.23, 0.03, 11.65], [-6.4, 0.0, 13.61], [-1.6, 2.77, 13.61], [-3.2, 0.0, 13.61], [-4.8, 2.77, 13.61], [-6.4, 3.7, 14.26], [-4.8, 0.92, 14.26], [-3.2, 3.7, 14.26], [-1.6, 0.92, 14.26], [-4.8, 0.92, 16.22], [-6.4, 3.7, 16.22], [-1.6, 0.92, 16.22], [-3.2, 3.7, 16.22], [-4.8, 4.62, 16.88], [-3.2, 1.85, 16.88], [-8.0, 4.62, 16.88], [-6.4, 1.85, 16.88], [-3.2, 1.85, 18.84], [-4.8, 4.62, 18.84], [-6.4, 1.85, 18.84], [-8.0, 4.62, 18.84], [-6.4, 0.0, 19.49], [-1.6, 2.77, 19.49], [-3.2, 0.0, 19.49], [-4.8, 2.77, 19.49], [-8.0, 2.77, 21.45], [-6.4, 0.0, 21.45], [-4.8, 2.77, 21.45], [-3.2, 0.0, 21.45], [-4.8, 0.92, 22.1], [-6.4, 3.7, 22.1], [-1.6, 0.92, 22.1], [-3.2, 3.7, 22.1], [-6.4, 3.7, 24.06], [-4.8, 0.92, 24.06], [-3.2, 3.7, 24.06], [-1.6, 0.92, 24.06], [-3.2, 1.85, 24.72], [-4.8, 4.62, 24.72], [-6.4, 1.85, 24.72], [-8.0, 4.62, 24.72], [-4.8, 4.62, 26.69], [-3.2, 1.85, 26.66], [-8.01, 4.62, 26.69], [-6.41, 1.84, 26.69], [-8.01, 2.77, 27.34], [-6.4, 0.0, 27.34], [-4.8, 2.77, 27.34], [-3.2, 0.0, 27.35], [-6.4, 0.01, 29.27], [-8.44, 2.52, 29.23], [-3.21, 0.5, 29.23], [-4.38, 2.51, 29.23], [-4.85, 0.89, 30.1], [-3.21, 3.75, 30.05], [-1.55, 0.9, 30.06], [-8.0, -0.91, 6.99], [-9.44, -1.73, 8.36], [-8.0, -4.6, 8.64], [-6.56, -1.75, 8.36], [-4.79, 6.28, 8.36], [-6.38, -3.68, 8.84], [-7.99, -0.92, 9.36], [-0.01, 1.87, 8.85], [-1.6, 4.62, 8.84], [-8.01, -0.92, 11.22], [-6.4, -3.68, 10.95], [-1.59, 4.61, 10.93], [-0.01, 1.84, 10.95], [-1.6, 2.77, 11.61], [-9.58, 5.54, 11.65], [-8.01, -2.79, 11.66], [-6.43, 5.57, 11.65], [0.0, 0.0, 13.61], [-4.8, -2.77, 13.61], [-6.4, 5.54, 13.61], [-8.0, -2.77, 13.61], [-9.6, -1.85, 14.26], [-8.0, 6.47, 14.26], [-6.4, -1.85, 14.26], [-4.8, 6.47, 14.26], [-8.0, -4.62, 16.22], [0.0, 3.7, 16.22], [-4.8, 6.47, 16.22], [-6.4, -1.85, 16.22], [-8.0, -0.92, 16.88], [-6.4, 7.39, 16.88], [-1.6, 4.62, 16.88], [-9.6, -3.7, 16.88], [-6.4, 7.39, 18.84], [-8.0, -0.92, 18.84], [0.0, 1.85, 18.84], [-1.6, 4.62, 18.84], [0.0, 0.0, 19.49], [-4.8, -2.77, 19.49], [-6.4, 5.54, 19.49], [-8.0, -2.77, 19.49], [-1.6, 2.77, 21.45], [0.0, 0.0, 21.45], [-8.0, -2.77, 21.45], [-6.4, 5.54, 21.45], [-8.0, -4.62, 22.1], [0.0, 3.7, 22.1], [-4.8, 6.47, 22.1], [-6.4, -1.85, 22.1], [0.0, 3.7, 24.06], [-8.0, -4.62, 24.06], [-6.4, -1.85, 24.06], [-4.8, 6.47, 24.06], [-6.4, 7.39, 24.72], [-8.0, -0.92, 24.72], [0.0, 1.85, 24.72], [-1.6, 4.62, 24.72], [-8.0, -0.92, 26.69], [-6.4, 7.39, 26.64], [-1.6, 4.62, 26.69], [-0.0, 1.85, 26.69], [-1.6, 2.77, 27.34], [-0.0, 11.09, 27.32], [-8.0, -2.78, 27.33], [-6.4, 5.55, 27.32], [-0.01, 11.09, 29.24], [-2.03, 2.53, 29.23], [-6.4, 6.04, 29.2], [-7.57, -3.02, 29.21], [-8.05, 6.42, 30.03], [-6.42, -1.79, 30.08], [-4.75, 6.44, 30.02], [-1.6, -0.91, 6.99], [-3.03, -1.73, 8.36], [-1.59, 6.49, 8.64], [-0.16, 9.34, 8.36], [-7.99, 0.74, 8.36], [-9.58, 1.86, 8.84], [-1.59, 10.17, 9.36], [-3.21, 7.42, 8.85], [-4.8, -0.93, 8.84], [-1.61, -0.92, 11.22], [-9.6, 1.87, 10.95], [-4.8, -0.93, 10.93], [-3.21, 7.39, 10.95], [-4.8, -2.77, 11.61], [-3.17, 5.54, 11.65], [-1.61, 8.3, 11.66], [-0.03, 5.57, 11.65], [-3.2, 5.54, 13.61], [-8.0, 2.77, 13.61], [0.0, 5.54, 13.61], [-1.6, 8.32, 13.61], [-3.2, 9.24, 14.26], [-1.6, 6.47, 14.26], [-9.6, 3.7, 14.26], [-8.0, 0.92, 14.26], [-1.6, 6.47, 16.22], [-3.2, -1.85, 16.22], [-8.0, 0.92, 16.22], [0.0, 9.24, 16.22], [-1.6, 10.16, 16.88], [-9.6, 1.85, 16.88], [-4.8, -0.92, 16.88], [-3.2, 7.39, 16.88], [-9.6, 1.85, 18.84], [-1.6, 10.16, 18.84], [-3.2, 7.39, 18.84], [-4.8, -0.92, 18.84], [-3.2, 5.54, 19.49], [-8.0, 2.77, 19.49], [0.0, 5.54, 19.49], [-1.6, 8.32, 19.49], [-4.8, 8.32, 21.45], [-3.2, 5.54, 21.45], [-1.6, 8.32, 21.45], [0.0, 5.54, 21.45], [-1.6, 6.47, 22.1], [-3.2, -1.85, 22.1], [-8.0, 0.92, 22.1], [0.0, 9.24, 22.1], [-3.2, 9.24, 24.06], [-1.6, 6.47, 24.06], [0.0, 9.24, 24.06], [-8.0, 0.92, 24.06], [-9.6, 1.85, 24.72], [-1.6, 10.16, 24.72], [-3.2, 7.39, 24.72], [-4.8, -0.92, 24.72], [-1.6, 10.16, 26.69], [-0.0, 7.39, 26.66], [-4.81, -0.92, 26.69], [-3.21, 7.39, 26.69], [-4.81, -2.77, 27.33], [-3.2, 5.54, 27.33], [-1.6, 8.31, 27.33], [-9.6, 0.0, 27.34], [-3.2, 5.54, 29.24], [-5.26, -3.01, 29.21], [-9.59, 0.5, 29.23], [-1.19, 8.06, 29.22], [-1.65, 6.43, 30.06], [-0.03, 9.3, 30.03], [-7.95, 0.9, 30.09], [-7.5, 5.37, 43.45], [-7.43, -2.15, 43.4], [-1.08, 5.34, 42.95], [-5.57, 5.72, 41.54], [-8.55, -3.91, 41.48], [-8.32, -0.61, 41.41], [-9.61, 1.62, 40.04], [-6.47, -3.82, 39.56], [-9.59, -2.11, 39.5], [-1.21, 5.53, 36.69], [-7.5, 5.46, 36.69], [-7.52, -1.86, 36.19], [-8.84, 0.29, 34.81], [-8.34, 3.77, 34.7], [-8.34, -4.05, 34.69], [-0.07, 3.64, 33.2], [-9.72, 1.9, 32.9], [-6.45, 7.29, 32.73], [-1.1, 9.07, 43.45], [-1.03, 1.55, 43.4], [-4.29, 3.49, 42.95], [-8.77, 3.87, 41.54], [-2.15, -0.22, 41.48], [-1.92, 3.09, 41.41], [-3.2, 5.32, 40.04], [-9.67, -5.67, 39.56], [-3.19, 1.58, 39.5], [-4.38, 3.7, 36.7], [-1.05, 9.07, 36.49], [-1.16, 1.77, 36.15], [-2.43, 3.96, 34.79], [-2.4, 7.25, 34.73], [-2.03, -0.46, 34.6], [-3.27, 1.77, 33.17], [-3.34, 5.5, 32.81], [-9.6, 5.47, 32.81], [-4.3, 7.22, 43.45], [-4.23, -0.3, 43.4], [-7.49, 1.64, 42.95], [-2.37, 7.57, 41.54], [-5.35, -2.06, 41.48], [-5.12, 1.24, 41.41], [-6.4, 3.47, 40.04], [-3.27, -1.97, 39.56], [-6.39, -0.27, 39.5], [-7.54, 1.87, 36.65], [-4.35, 7.25, 36.67], [-4.36, -0.03, 36.12], [-5.59, 2.22, 34.74], [-5.47, 5.46, 34.72], [-5.18, -2.31, 34.64], [-6.47, -0.07, 33.27], [-6.46, 3.69, 32.66], [-3.27, 9.1, 32.67]], "largest_force_eV_per_A": 0.059}, "notes_on_the_results": {"warnings": ["The slab of BP carries a field, by which its levels are put 0.28 eV higher at the interface than in its middle. The values are less sure for that.", "Alone, the slab of BP has states deep in its gap, as a face that isn't fully reconstructed does. Its bare levels, the dipole and the work may therefore be far from a real surface's, and so may the line-up where the crystals hardly bond."]}, "run_times": ["structure search with the learned potential PET-MAD and D3 (270 atoms): 865 s on 16 vCPUs (AMD EPYC).", "r²SCAN+rVV10 potentials and edges of a bulk crystal in our DFT code (2 atoms): 6 s on 16 vCPUs (Intel Xeon).", "HSE06 band edges of a bulk crystal in our DFT code (2 atoms): 7 s on 16 vCPUs (Intel Xeon).", "r²SCAN+rVV10 relaxation of a slab in our DFT code, 6 runs (54 to 270 atoms): 81 to 2,200 s each on 16 vCPUs (AMD EPYC, Intel Xeon).", "r²SCAN+rVV10 single point of a slab in our DFT code, 2 runs (270 atoms): 234 to 238 s each on 60 vCPUs (AMD EPYC).", "r²SCAN+rVV10 single point of a slab in our DFT code, 3 runs (54 to 216 atoms): 99 to 444 s each on 16 vCPUs (AMD EPYC, Intel Xeon)."]}